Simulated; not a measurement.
{"material": "Pm-3m Ti₃InN(111) on Fm-3m CaF₂(111)", "family": "metals on semiconductors and insulators", "design": {"substrate": "CaF2", "film": "Ti3InN", "fit": 1}, "method": "One abrupt interface between two stoichiometric slabs in vacuum, at 0 K, with the film strained to the substrate. Indices are on the axes of each space group's standard setting. Each crystal was relaxed beforehand in r²SCAN+rVV10 in VASP. The learned potential PET-MAD ranked its faces and endings, and with D3 chose the arrangement, and but for magnetic metals and some other magnets set the film's thinning and inner displacements and each slab's far face, which DFT holds as they are. r²SCAN+rVV10 in our DFT code (PAW, 480 eV, dipole correction) relaxed up to 6 Å on each side of the interface, and the same atoms of each slab alone, for up to three pairs of endings. The values are those of the pair with the highest work of separation less the cost of its two cuts, which is the potential's less what the bare slabs gain in DFT. Band edges are those of the unstrained bulk crystals in HSE06, plus any spin–orbit shift from r²SCAN in VASP, lined up by the atoms' potentials in each slab's middle, and followed to the interface along any field there.", "check_against_measurements": {"summary": "The barriers were compared with published measurements on 249 pairs, whatever face was measured and with a pair's two barriers related by its measured gap, and were 0.45 eV off for electrons and 0.53 for holes (root mean square), with the largest misses on wide gaps. Their differences between two substrates under one metal beat predicting none, though for electrons only narrowly without the gaps of over 5 eV, but those between two metals on one substrate didn't: they were 0.44 eV off against 0.38, though 70% of those measured at 0.2 eV or more had the right sign. The works were compared with those of 62 pairs, mostly from liquid drops on ceramics or glass and then raised by 28% (the median by which the solid metals' calculated surface energies exceed their liquids' measured surface tensions), and were 0.76 J/m² too high on average, most of all on nitrides, SiC and diamond, and their differences were worse than predicting none (1.04 against 0.54 J/m²). The dipole is unchecked. Where two metals' barriers were calculated to differ by 0.65 eV or more, the measured difference was typically a third of that, so a ranking of metals is the calculation's, and may not hold in real contacts. The 25 electron barriers that were calculated at 0.6 eV or less, with 1.5 eV or more for holes, were 0.5 eV too low on average. About a fifth of the library was added after this comparison: most of its magnets, ordered alloys and semimetals, every crystal of over 24 atoms, and those with Pr, Nd or a noble gas. Eleven electron barriers with those metals, seven of them Cr's, were then 0.77 eV off, or 0.43 without Cr on BN, which was 2.2 eV too low. Three more were stopped unfinished.", "properties": {"electron barrier": {"bar": "missed, with an error in a change of substrate of 0.63 eV, against a bar of 0.40 and 1.31 for predicting no change", "least_change_taken_as_resolved": "0.65 eV"}, "hole barrier": {"bar": "missed, with an error in a change of substrate of 0.80 eV, against a bar of 0.40 and 1.71 for predicting no change", "least_change_taken_as_resolved": "0.8 eV"}}, "failed": {"a barrier's change between two metals on one substrate": "an error of 0.44 eV, against a bar of 0.40 and 0.38 for predicting no change", "work of separation": "an error in a change of 1.04 J/m², against a bar of 0.45 and 0.54 for predicting no change"}}, "known_limit": "Against measurements of liquid metals on crystals with a gap, this method's works of separation did worse than predicting no change. They are those of ideal, clean faces, and can be many times the measured ones, above all on diamond, SiC and nitrides. Our DFT code often warns that a k-mesh, which is shifted off Γ, lacks the crystal's symmetry. For 107 bulk crystals with that warning, the HSE06 gaps were within 0.1 eV of VASP's. Its effect on the slabs is untested.", "warnings": ["Nothing tests how far the two crystals would react in time, or whether this interface could be grown. Other faces, endings or oxygen contents can give very different values."], "caution": "Some of these results are doubtful; see the notes after them.", "substrate": {"formula": "CaF2", "space_group": "Fm-3m", "lattice_lengths_A": [5.427, 5.427, 5.427], "face": "(111)", "cells_in_the_ending": 1, "outer_planes_before_relaxing": "F, Ca at 0.8 Å, F at 1.6 Å", "on_the_relaxed_bare_face": "each element's outermost atom lies at a depth of 0.0 Å for F and 0.8 Å for Ca", "hse06_gap_eV": 9.49, "r2scan_rvv10_gap_without_spin_orbit_coupling_eV": 7.94, "spin_orbit_coupling_included": false, "bare_ionisation_energy_eV": 9.65, "bare_electron_affinity_eV": 0.16}, "film": {"formula": "Ti3InN", "space_group": "Pm-3m", "lattice_lengths_A": [4.179, 4.179, 4.179], "face": "(111)", "cells_in_the_ending": 1, "outer_planes_before_relaxing": "Ti₃In, N at 1.2 Å, Ti₃In at 2.4 Å", "on_the_relaxed_bare_face": "each element's outermost atom lies at a depth of 0.0 Å for In, 0.5 Å for Ti and 1.6 Å for N", "note": "The lattice lengths are the unstrained crystal's, and the bare levels the strained film's.", "bare_work_function_eV": 4.59}, "fit": "3 cells of Ti₃InN(111) on 7 of CaF₂(111), with [1-21] along [2-31], in 89.3 Å² and 201 atoms; the film is strained by −0.8% and −0.8% in the plane and +1.0% along its normal", "values": {"electron_barrier_eV": 2.41, "hole_barrier_eV": 7.08, "work_of_separation_J_per_m2": 0.92, "shortest_distance_across_A": 2.1, "interface_dipole_eV": 2.02}, "standard_errors": {}, "definitions": {"electron_barrier_eV": "The substrate's conduction edge less the Fermi level.", "hole_barrier_eV": "The Fermi level less the substrate's valence edge.", "work_of_separation_J_per_m2": "The energy to part the interface into two relaxed slabs, with the film still strained.", "shortest_distance_across_A": "The shortest distance between an atom of the substrate and one of the film.", "interface_dipole_eV": "How far joining raises the film's levels against the substrate's, from where a common vacuum level puts them."}, "search": ["the learned potential PET-MAD, with D3's dispersion, relaxed 32 placings of 2 pairs of endings, and has a work of separation of 1.25 J/m² for this one", "CaF₂ ends, before relaxing and in one cell of its face, in F, Ca at 0.8 Å, F at 1.6 Å", "Ti₃InN ends, before relaxing and in one cell of its face, in Ti₃In, N at 1.2 Å, Ti₃In at 2.4 Å"], "other_endings": ["in the same DFT with Ti₃InN ending in N, Ti₃In at 1.2 Å, N at 2.4 Å, which ranks 0.37 J/m² behind: electron barrier 2.96 eV, hole barrier 6.53 eV, dipole +1.74 eV and work of separation 0.53 J/m², with a bare work function of 4.86 eV for Ti₃InN and Ti–F nearest across (its joined cell's furthest atom, of F, moved 1.17 Å)"], "bonding": "shortest distance across 2.10 Å (Ti–F, the film's atom first); contacts within 1.17 times their covalent radii and 0.7 Å of both atoms' shortest: Ti–F 10.1 per nm² at 2.10–2.21 Å, In–Ca 3.4 per nm² at 3.24–3.25 Å", "structure": {"cell_A": [[-1.919, 9.97, 0.0], [-7.675, -6.647, 0.0], [0.0, 0.0, 44.8]], "symbols": "F Ca F F Ca F F Ca F F Ca F F Ca F F Ca F F Ca F F Ca F F Ca F F Ca F F Ca F F Ca F F Ca F F Ca F F Ca F F Ca F F Ca F F Ca F F Ca F F Ca F F Ca F F Ca F F Ca F F Ca F F Ca F F Ca F F Ca F F Ca F F Ca F F Ca F F Ca F F Ca F F Ca F F Ca F F Ca F F Ca F F Ca F F Ca F F Ca F F Ca F F Ca F F Ca F N Ti Ti Ti In N Ti Ti Ti In N Ti Ti Ti In N Ti Ti Ti In N Ti Ti Ti In N Ti Ti Ti In N Ti Ti Ti In N Ti Ti Ti In N Ti Ti Ti In N Ti Ti Ti In N Ti Ti Ti In N Ti Ti Ti In N Ti Ti Ti In N Ti Ti Ti In N Ti Ti Ti In", "substrate_atoms": 126, "positions_from_the_learned_potential_A": [[-5.75, -3.32, 7.22], [-3.84, -2.22, 8.03], [-5.75, -1.11, 8.82], [-3.84, -2.22, 10.36], [-5.76, -1.11, 11.15], [-5.76, -3.32, 11.93], [-5.76, -1.11, 13.51], [-5.76, -3.32, 14.29], [-3.84, -2.22, 15.07], [-5.76, -3.32, 16.64], [-3.84, -2.22, 17.42], [-5.76, -1.11, 18.21], [-3.86, -2.19, 19.84], [-5.75, -1.09, 20.53], [-5.81, -3.27, 21.46], [-5.56, -0.9, 23.26], [-5.57, -3.2, 23.76], [-3.58, -2.38, 24.67], [-7.67, 0.0, 7.22], [-5.75, 1.11, 8.03], [-7.67, 2.22, 8.82], [-5.76, 1.11, 10.36], [-7.68, 2.21, 11.15], [-7.67, -0.0, 11.93], [-7.67, 2.22, 13.51], [-7.67, -0.0, 14.29], [-5.76, 1.11, 15.07], [-7.67, -0.0, 16.64], [-5.76, 1.11, 17.42], [-7.67, 2.22, 18.21], [-5.76, 1.11, 19.82], [-7.66, 2.2, 20.52], [-7.62, -0.04, 21.44], [-7.6, 1.94, 23.32], [-7.7, -0.29, 23.75], [-5.81, 1.19, 25.72], [-3.83, 0.0, 7.22], [-1.92, 1.11, 8.03], [-3.83, 2.22, 8.82], [-1.92, 1.11, 10.36], [-3.84, 2.21, 11.15], [-3.84, -0.0, 11.93], [-3.84, 2.22, 13.51], [-3.84, -0.0, 14.29], [-1.92, 1.11, 15.07], [-3.84, -0.0, 16.64], [-1.92, 1.11, 17.42], [-3.84, 2.22, 18.21], [-1.9, 1.12, 19.82], [-3.85, 2.22, 20.52], [-3.82, 0.07, 21.43], [-4.11, 2.27, 23.31], [-3.57, 0.09, 23.72], [-7.72, -4.35, 26.04], [-5.75, 3.33, 7.22], [-3.84, 4.43, 8.03], [-5.75, 5.54, 8.82], [-3.84, 4.43, 10.36], [-5.76, 5.54, 11.15], [-5.76, 3.32, 11.93], [-5.76, 5.54, 13.51], [-5.76, 3.32, 14.29], [-3.84, 4.43, 15.07], [-5.76, 3.32, 16.64], [-3.84, 4.43, 17.42], [-5.76, 5.54, 18.21], [-3.85, 4.4, 19.84], [-5.79, 5.54, 20.49], [-5.82, 3.3, 21.45], [-5.69, 5.58, 22.87], [-5.98, 3.49, 23.74], [-3.8, 4.77, 24.67], [-9.59, 3.33, 7.22], [-7.67, 4.43, 8.03], [-7.67, -4.43, 8.82], [-7.67, 4.43, 10.36], [-7.68, -4.43, 11.15], [-1.92, 9.97, 11.93], [-7.67, -4.43, 13.51], [0.0, 0.0, 14.29], [-7.67, 4.43, 15.07], [0.0, 0.0, 16.64], [-7.67, 4.43, 17.42], [-7.67, -4.43, 18.21], [-7.68, 4.44, 19.82], [-7.68, -4.43, 20.51], [-9.51, 3.35, 21.46], [-1.6, 1.29, 23.67], [-1.9, 9.75, 23.76], [-7.99, 4.62, 23.66], [-1.91, 3.33, 7.22], [-7.67, -2.22, 8.03], [-1.91, 5.54, 8.82], [-7.67, -2.22, 10.36], [-1.92, 5.54, 11.15], [-1.92, 3.32, 11.93], [-1.92, 5.54, 13.51], [-1.92, 3.32, 14.29], [-7.67, -2.22, 15.07], [-1.92, 3.32, 16.64], [-7.67, -2.22, 17.42], [-1.92, 5.54, 18.21], [-7.68, -2.23, 19.82], [-1.9, 5.52, 20.5], [-1.95, 3.25, 21.47], [-1.98, 5.59, 22.88], [-2.12, 3.42, 23.77], [-7.68, -2.58, 23.67], [-3.83, 6.65, 7.22], [-1.92, 7.75, 8.03], [-1.91, -1.11, 8.82], [-1.92, 7.75, 10.36], [-1.92, -1.11, 11.15], [-3.84, 6.64, 11.93], [-1.92, -1.11, 13.51], [-3.84, 6.65, 14.29], [-1.92, 7.75, 15.07], [-3.84, 6.65, 16.64], [-1.92, 7.75, 17.42], [-1.92, -1.11, 18.21], [-1.88, 7.76, 19.83], [-1.9, -1.08, 20.49], [-3.84, 6.64, 21.22], [-1.91, -1.18, 22.85], [-3.84, 6.66, 23.45], [-2.28, 7.67, 24.7], [-2.61, 0.07, 37.58], [-7.74, 3.38, 36.77], [-8.69, 0.65, 36.78], [-0.98, -0.49, 36.77], [-3.89, 6.71, 36.65], [-9.0, 2.28, 35.48], [-2.6, 7.82, 34.26], [-7.4, -6.03, 34.25], [-3.57, -2.7, 34.25], [-2.61, 0.07, 34.22], [-3.88, 6.72, 33.05], [-5.16, 5.6, 31.83], [-2.28, -1.59, 31.82], [-2.28, 6.16, 31.83], [-9.0, 2.28, 31.83], [-2.59, 0.07, 30.64], [-7.71, 3.39, 29.42], [-8.68, 0.6, 29.42], [-1.01, -0.5, 29.42], [-3.88, 6.72, 29.28], [-9.02, 2.22, 28.27], [-2.38, 7.95, 26.7], [-3.56, 4.76, 26.69], [-3.79, -2.56, 26.69], [-2.57, 0.06, 26.94], [-6.44, 4.5, 37.58], [-1.99, 4.48, 36.77], [-2.93, 1.76, 36.78], [-4.82, 3.94, 36.77], [-5.81, 1.17, 36.65], [-3.25, 3.39, 35.48], [-4.52, 2.28, 34.26], [-3.56, 5.05, 34.25], [-7.4, 1.73, 34.25], [-6.45, 4.5, 34.22], [-5.8, 1.18, 33.05], [-7.08, 0.07, 31.83], [-6.12, 2.84, 31.82], [-4.2, 0.62, 31.83], [-3.24, 3.39, 31.83], [-6.45, 4.51, 30.64], [-1.97, 4.51, 29.42], [-2.93, 1.73, 29.44], [-4.87, 3.96, 29.43], [-5.8, 1.18, 29.42], [-3.3, 3.44, 28.28], [-4.46, 2.28, 27.04], [-5.52, -0.54, 27.02], [-7.44, 1.79, 27.02], [-6.44, 4.54, 26.94], [-8.36, -1.04, 37.58], [-3.9, -1.05, 36.77], [-4.85, -3.78, 36.78], [-6.74, -1.6, 36.77], [-7.72, -4.36, 36.65], [-5.16, -2.15, 35.48], [-6.44, -3.26, 34.26], [-5.48, -0.49, 34.25], [-1.65, 2.83, 34.25], [-8.36, -1.04, 34.22], [-7.72, -4.36, 33.05], [-1.32, 1.17, 31.83], [-8.03, -2.7, 31.82], [-6.12, -4.92, 31.83], [-5.16, -2.15, 31.83], [-8.36, -1.04, 30.64], [-3.85, -1.02, 29.42], [-4.82, -3.8, 29.42], [-6.75, -1.59, 29.43], [-7.71, -4.36, 29.48], [-5.08, -2.12, 28.26], [-6.38, -3.13, 27.11], [-7.33, -6.12, 27.12], [-1.75, 2.82, 27.15], [-8.39, -1.06, 26.95]], "relaxed_positions_A": [[-5.75, -3.32, 7.22], [-3.84, -2.22, 8.03], [-5.75, -1.11, 8.82], [-3.84, -2.22, 10.36], [-5.76, -1.11, 11.15], [-5.76, -3.32, 11.93], [-5.76, -1.11, 13.51], [-5.76, -3.32, 14.29], [-3.84, -2.22, 15.07], [-5.76, -3.32, 16.64], [-3.84, -2.22, 17.42], [-5.76, -1.11, 18.21], [-3.86, -2.18, 19.77], [-5.75, -1.09, 20.58], [-5.77, -3.26, 21.37], [-5.6, -0.87, 23.05], [-5.61, -3.19, 23.73], [-3.66, -2.27, 24.5], [-7.67, 0.0, 7.22], [-5.75, 1.11, 8.03], [-7.67, 2.22, 8.82], [-5.76, 1.11, 10.36], [-7.68, 2.21, 11.15], [-7.67, -0.0, 11.93], [-7.67, 2.22, 13.51], [-7.67, 0.0, 14.29], [-5.76, 1.11, 15.07], [-7.67, 0.0, 16.64], [-5.76, 1.11, 17.42], [-7.67, 2.22, 18.21], [-5.76, 1.11, 19.79], [-7.67, 2.2, 20.58], [-7.67, -0.05, 21.34], [-7.56, 1.97, 23.06], [-7.74, -0.25, 23.68], [-5.77, 1.16, 25.54], [-3.83, 0.0, 7.22], [-1.92, 1.11, 8.03], [-3.83, 2.22, 8.82], [-1.92, 1.11, 10.36], [-3.84, 2.21, 11.15], [-3.84, -0.0, 11.93], [-3.84, 2.22, 13.51], [-3.84, 0.0, 14.29], [-1.92, 1.11, 15.07], [-3.84, 0.0, 16.64], [-1.92, 1.11, 17.42], [-3.84, 2.22, 18.21], [-1.9, 1.13, 19.77], [-3.86, 2.22, 20.59], [-3.79, 0.04, 21.33], [-4.12, 2.25, 23.06], [-3.58, 0.08, 23.67], [-7.7, -4.39, 25.81], [-5.75, 3.33, 7.22], [-3.84, 4.43, 8.03], [-5.75, 5.54, 8.82], [-3.84, 4.43, 10.36], [-5.76, 5.54, 11.15], [-5.76, 3.32, 11.93], [-5.76, 5.54, 13.51], [-5.76, 3.32, 14.29], [-3.84, 4.43, 15.07], [-5.76, 3.32, 16.64], [-3.84, 4.43, 17.42], [-5.76, 5.54, 18.21], [-3.85, 4.4, 19.77], [-5.79, 5.55, 20.52], [-5.81, 3.35, 21.34], [-5.69, 5.62, 22.82], [-5.96, 3.51, 23.68], [-3.87, 4.64, 24.51], [-9.59, 3.33, 7.22], [-7.67, 4.43, 8.03], [-7.67, -4.43, 8.82], [-7.67, 4.43, 10.36], [-7.68, -4.43, 11.15], [-1.92, 9.97, 11.93], [-7.67, -4.43, 13.51], [0.0, 0.0, 14.29], [-7.67, 4.43, 15.07], [0.0, 0.0, 16.64], [-7.67, 4.43, 17.42], [-7.67, -4.43, 18.21], [-7.7, 4.45, 19.77], [-7.68, -4.43, 20.59], [-9.54, 3.31, 21.36], [-1.59, 1.3, 23.35], [-1.89, 9.79, 23.73], [-8.01, 4.64, 23.34], [-1.91, 3.33, 7.22], [-7.67, -2.22, 8.03], [-1.91, 5.54, 8.82], [-7.67, -2.22, 10.36], [-1.92, 5.54, 11.15], [-1.92, 3.32, 11.93], [-1.92, 5.54, 13.51], [-1.92, 3.32, 14.29], [-7.67, -2.22, 15.07], [-1.92, 3.32, 16.64], [-7.67, -2.22, 17.42], [-1.92, 5.54, 18.21], [-7.68, -2.24, 19.77], [-1.92, 5.51, 20.52], [-1.96, 3.29, 21.37], [-2.02, 5.58, 22.83], [-2.11, 3.4, 23.74], [-7.69, -2.58, 23.35], [-3.83, 6.65, 7.22], [-1.92, 7.75, 8.03], [-1.91, -1.11, 8.82], [-1.92, 7.75, 10.36], [-1.92, -1.11, 11.15], [-3.84, 6.64, 11.93], [-1.92, -1.11, 13.51], [-3.84, 6.65, 14.29], [-1.92, 7.75, 15.07], [-3.84, 6.65, 16.64], [-1.92, 7.75, 17.42], [-1.92, -1.11, 18.21], [-1.89, 7.76, 19.77], [-1.9, -1.09, 20.52], [-3.84, 6.65, 21.2], [-1.9, -1.2, 22.82], [-3.85, 6.66, 23.53], [-2.1, 7.65, 24.51], [-2.6, 0.05, 37.46], [-7.73, 3.36, 36.65], [-8.68, 0.63, 36.66], [-0.98, -0.51, 36.65], [-3.88, 6.69, 36.53], [-8.99, 2.26, 35.36], [-2.6, 7.8, 34.14], [-7.39, -6.05, 34.13], [-3.56, -2.73, 34.13], [-2.6, 0.04, 34.1], [-3.87, 6.7, 32.93], [-5.15, 5.58, 31.71], [-2.27, -1.62, 31.7], [-2.28, 6.14, 31.71], [-8.99, 2.26, 31.71], [-2.58, 0.05, 30.49], [-7.72, 3.35, 29.3], [-8.67, 0.57, 29.29], [-0.99, -0.51, 29.27], [-3.87, 6.69, 29.04], [-9.01, 2.18, 28.08], [-2.37, 7.84, 26.59], [-3.6, 4.81, 26.59], [-3.69, -2.56, 26.59], [-2.54, 0.06, 26.74], [-6.44, 4.48, 37.46], [-1.98, 4.46, 36.65], [-2.92, 1.74, 36.66], [-4.81, 3.92, 36.65], [-5.8, 1.15, 36.53], [-3.24, 3.37, 35.36], [-4.51, 2.26, 34.14], [-3.56, 5.03, 34.13], [-7.4, 1.71, 34.13], [-6.44, 4.47, 34.1], [-5.79, 1.16, 32.93], [-7.07, 0.04, 31.71], [-6.11, 2.82, 31.7], [-4.19, 0.6, 31.71], [-3.23, 3.37, 31.71], [-6.43, 4.48, 30.49], [-1.96, 4.49, 29.28], [-2.91, 1.73, 29.3], [-4.85, 3.93, 29.28], [-5.79, 1.15, 29.28], [-3.27, 3.43, 28.09], [-4.49, 2.26, 26.94], [-5.46, -0.52, 26.92], [-7.39, 1.7, 26.94], [-6.45, 4.5, 26.74], [-8.35, -1.06, 37.46], [-3.9, -1.08, 36.65], [-4.84, -3.8, 36.66], [-6.73, -1.62, 36.65], [-7.72, -4.39, 36.53], [-5.16, -2.17, 35.36], [-6.43, -3.28, 34.14], [-5.47, -0.51, 34.13], [-1.64, 2.81, 34.13], [-8.36, -1.06, 34.1], [-7.71, -4.38, 32.93], [-1.31, 1.15, 31.71], [-8.03, -2.72, 31.7], [-6.11, -4.94, 31.71], [-5.15, -2.17, 31.71], [-8.35, -1.07, 30.49], [-3.84, -1.04, 29.28], [-4.82, -3.82, 29.28], [-6.73, -1.62, 29.29], [-7.7, -4.38, 29.34], [-5.06, -2.15, 28.08], [-6.38, -3.24, 27.03], [-7.35, -6.1, 27.03], [-1.67, 2.81, 27.05], [-8.34, -1.11, 26.74]], "largest_force_eV_per_A": 0.034}, "notes_on_the_results": {"warnings": ["The joined cell has rearranged, moving an atom of F in CaF₂ by 2.6 Å, and another search could end elsewhere.", "The crystals have begun to react or mix, and the values include that. These atoms have lost at least half of their shortest bonds to their own crystal, and are bonded to the other: 2 F of CaF₂ (from Ca to Ti)."]}, "run_times": ["structure search with the learned potential PET-MAD and D3 (201 atoms): 524 s on 16 vCPUs (AMD EPYC).", "r²SCAN+rVV10 potentials and edges of a bulk crystal in our DFT code (3 atoms): 9 s on 16 vCPUs (Intel Xeon).", "HSE06 band edges of a bulk crystal in our DFT code (3 atoms): 5 s on 16 vCPUs (Intel Xeon).", "r²SCAN+rVV10 relaxation of a slab in our DFT code, 5 runs (75 to 201 atoms): 91 to 1,040 s each on 16 vCPUs (AMD EPYC).", "r²SCAN+rVV10 single point of a slab in our DFT code, 2 runs (201 atoms): 415 to 416 s each on 60 vCPUs (Intel Xeon).", "r²SCAN+rVV10 single point of a slab in our DFT code, 3 runs (75 to 126 atoms): 101 to 178 s each on 16 vCPUs (AMD EPYC, Intel Xeon)."]}